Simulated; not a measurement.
{"subject": "a clean grain boundary", "material": "RuAl (CsCl type)", "boundary": "Σ37 (610)[001] symmetric tilt boundary", "method": "Plane-wave PAW DFT in our DFT code, at 0 K, without vibrations or spin–orbit coupling. The cell is a periodic bicrystal of 120 atoms, with two equivalent boundaries about 15 Å apart. r²SCAN relaxed its atoms (to 0.01 eV/Å, from a shaken start in place of the program's test for saddles) and its third vector, with the other two held at r²SCAN's bulk lattice. The boundary's energy is the bicrystal's excess over the perfect crystal, on the same k-points in the plane. The work of separation is the energy to part one boundary into two faces in the same repeat, so it has no plastic work and no larger reconstruction. The faces are as the cut leaves them, and may keep part of the boundary. r²SCAN relaxed the faces on a coarser mesh, and their energy is on the bicrystal's. The values in PBEsol and RPBE are single points on r²SCAN's structures, scaled evenly to each method's own bulk volume. The bicrystal's mesh has 64 k-points, a Gaussian smearing of 0.15 eV is extrapolated to none, and the smooth cutoff's middle is 450 eV in r²SCAN, 450 eV in PBEsol and 450 eV in RPBE. The search for lower electronic states was on for these energies.", "search": "Potentials only proposed the structures. 832 trials, many with annealing, varied the grains' slide and the boundary's number of atoms, in repeats of up to 2 coincidence cells, at the crystal's own composition. Most ran on the learned potential NEP89, and the learned potential PET-MAD ranked the best. The first two searches, which were independent, ended on the same energy. r²SCAN relaxed 4 candidates, and this is the lowest that ended soundly, or the simplest within 0.003 J/m² plus 0.7% of it. The cut is the weakest that the potential found among 84 flat and wavy ones, with the two weakest compared in r²SCAN.", "lab_check": "Our energies of conducting compounds' boundaries have no lab check, as we found no usable measurement.", "our_tests": "These are of samples from all our crystals. Of 62 boundaries searched again, about three times as long and from other seeds, 4 fell by 3 to 5% in energy and no other by over 1%. In 30, grains 1.7 times as thick changed the energy by 1.3% on average (at most 6.5%), and the excess volume by 0.03 Å (10% of its mean). Relaxing 13 again, with no symmetry and the program's own tolerances and test for saddles, left 12 within 0.5%, while one grain of the other transformed. On six, VASP's r²SCAN was within 3% of our DFT code's in the work of separation, and in the energy within 4%, or 0.003 J/m² for a twin of 0.02.", "doubts": ["Its work of separation is an upper bound, as a larger repeat or a further search may find a weaker cut."], "geometry": {"relation": "The upper grain is the lower one turned by 180° about the boundary's normal.", "disorientation_deg": 18.9, "lower_grain's_directions": {"x": "[001]", "y": "[1-60]"}, "r²SCAN_lattice_constants_A": [2.983, 2.983, 2.983], "in_series": ["symmetric tilt about [001], at 18.9° (the tilt angle, which is 0° on (100))"]}, "boundary_energy_J_m2": {"r²SCAN": 1.422, "PBEsol": 1.426, "RPBE": 1.27}, "work_of_separation_J_m2": {"r²SCAN": 3.99, "PBEsol": 4.36, "RPBE": 3.51}, "agreement": "The methods agree on the sign of the boundary's energy, and span 11% of r²SCAN's value. The methods agree on the sign of the work of separation, and span 21% of r²SCAN's value.", "r²SCAN_form": {"about": "A bond joins unlike atoms within 3.23 Å, so any between like atoms go uncounted. An atom is disturbed if its nearest shells, of twelve or more atoms, lie, as a root mean square, over a tenth of the shortest bond from their places in either grain. A hole's radius is the distance from its middle to the nearest nucleus. Counts are for one boundary.", "excess_volume_A3_per_A2": 0.18, "repeat_in_coincidence_cells": 1, "repeat's_area_A2": 54.1, "the_boundary's_plane_is": "a mirror", "disturbed_atoms_per_nm2": 31.4, "net_bonds_missing_per_nm2": 7.4, "bonds_cut_in_separation_per_nm2": 36.9, "shortest_distances_A": {"bicrystal": {"Al–Al": 2.6, "Al–Ru": 2.46, "Ru–Ru": 2.35}, "bulk": {"Al–Al": 2.98, "Al–Ru": 2.58, "Ru–Ru": 2.98}}, "roomiest_hole's_radius_A": {"bicrystal": 2.19, "bulk": 1.67}}, "r²SCAN_sites": {"about": "The 12 most disturbed of the boundary's unlike sites, and then the bulk's.", "columns": ["element", "height_over_the_boundary_A", "in_each_repeat", "bonds", "shortest_bond_A", "mean_bond_A", "voronoi_volume_A3", "bader_charge_e", "moment_muB"], "rows": [["Al", 1.3, 2, 6, 2.46, 2.48, 13.4, 2.06, 0.0], ["Ru", 1.18, 2, 6, 2.55, 2.6, 14.1, -1.49, 0.12], ["Al", 0.0, 1, 8, 2.49, 2.55, 12.8, 2.13, 0.0], ["Al", 0.0, 1, 8, 2.68, 2.71, 15.5, 1.8, 0.0], ["Ru", 0.0, 1, 8, 2.69, 2.69, 15.4, -1.64, 0.26], ["Ru", 0.0, 1, 8, 2.49, 2.52, 12.5, -2.63, 0.0], ["Al", 1.97, 2, 8, 2.53, 2.64, 14.3, 1.94, 0.0], ["Ru", 2.0, 2, 8, 2.46, 2.62, 14.1, -2.1, 0.0], ["Ru", 0.0, 1, 8, 2.56, 2.58, 13.3, -2.19, 0.04], ["Al", 1.52, 2, 8, 2.56, 2.64, 13.9, 2.03, 0.0], ["Al", 1.49, 2, 8, 2.51, 2.57, 13.0, 2.14, 0.0], ["Ru", 1.53, 2, 8, 2.49, 2.59, 13.3, -2.16, 0.01], ["Ru", "bulk", null, 8, 2.58, 2.58, 13.3, -2.12, 0.0], ["Al", "bulk", null, 8, 2.58, 2.58, 13.3, 2.12, 0.0]]}, "r²SCAN_other_forms": [{"repeat_in_coincidence_cells": 2, "boundary_energy_J_m2": 1.421, "excess_volume_A3_per_A2": 0.24}, {"repeat_in_coincidence_cells": 1, "boundary_energy_J_m2": 1.434, "excess_volume_A3_per_A2": 0.21}], "r²SCAN_structure": {"about": "The relaxed bicrystal, in Cartesian Å. One boundary lies at z = 14.90, and the other at about 0.", "cell": [[2.983, 0.0, 0.0], [0.0, 18.145, 0.0], [0.0, 0.0, 29.793]], "atoms": ["Al 0.00 15.47 0.00", "Al 0.00 0.21 0.00", "Ru 1.49 4.99 0.00", "Ru 1.49 8.05 0.00", "Ru 1.49 10.99 0.00", "Ru 1.49 2.01 1.18", "Al 0.00 12.51 1.30", "Al 0.00 9.58 1.49", "Al 0.00 6.64 1.52", "Ru 1.49 17.08 1.53", "Al 0.00 3.91 1.97", "Ru 1.49 14.34 2.00", "Al 0.00 0.60 2.81", "Ru 1.49 11.27 2.84", "Ru 1.49 8.26 3.03", "Ru 1.49 5.44 3.33", "Al 0.00 15.95 3.34", "Ru 1.49 2.49 3.83", "Al 0.00 13.11 3.88", "Al 0.00 9.95 4.38", "Ru 1.49 17.66 4.54", "Al 0.00 7.09 4.73", "Ru 1.49 14.75 5.07", "Al 0.00 4.18 5.09", "Ru 1.49 11.79 5.56", "Al 0.00 1.26 5.66", "Ru 1.49 8.80 6.02", "Al 0.00 16.43 6.30", "Ru 1.49 5.85 6.38", "Al 0.00 13.51 6.78", "Ru 1.49 2.95 6.86", "Al 0.00 10.58 7.23", "Ru 1.49 0.00 7.45", "Al 0.00 7.56 7.67", "Ru 1.49 15.19 8.04", "Al 0.00 4.64 8.12", "Ru 1.49 12.30 8.51", "Al 0.00 1.72 8.60", "Ru 1.49 9.35 8.87", "Al 0.00 16.88 9.23", "Ru 1.49 6.36 9.34", "Al 0.00 13.96 9.81", "Ru 1.49 3.39 9.83", "Al 0.00 11.06 10.16", "Ru 1.49 0.49 10.35", "Al 0.00 8.20 10.52", "Al 0.00 5.04 11.02", "Ru 1.49 15.66 11.07", "Al 0.00 2.19 11.55", "Ru 1.49 12.71 11.56", "Ru 1.49 9.88 11.87", "Ru 1.49 6.88 12.06", "Al 0.00 17.54 12.08", "Ru 1.49 3.81 12.90", "Al 0.00 14.23 12.93", "Ru 1.49 1.06 13.37", "Al 0.00 11.51 13.37", "Al 0.00 8.56 13.40", "Al 0.00 5.64 13.60", "Ru 1.49 16.13 13.72", "Al 0.00 2.68 14.90", "Al 0.00 17.94 14.90", "Ru 1.49 13.16 14.90", "Ru 1.49 10.09 14.90", "Ru 1.49 7.16 14.90", "Ru 1.49 16.13 16.07", "Al 0.00 5.64 16.20", "Al 0.00 8.56 16.39", "Al 0.00 11.51 16.42", "Ru 1.49 1.06 16.43", "Al 0.00 14.23 16.87", "Ru 1.49 3.81 16.89", "Al 0.00 17.54 17.71", "Ru 1.49 6.88 17.73", "Ru 1.49 9.88 17.92", "Ru 1.49 12.71 18.23", "Al 0.00 2.19 18.24", "Ru 1.49 15.66 18.73", "Al 0.00 5.04 18.77", "Al 0.00 8.20 19.27", "Ru 1.49 0.49 19.44", "Al 0.00 11.06 19.63", "Ru 1.49 3.39 19.96", "Al 0.00 13.96 19.99", "Ru 1.49 6.36 20.46", "Al 0.00 16.88 20.56", "Ru 1.49 9.35 20.92", "Al 0.00 1.72 21.19", "Ru 1.49 12.30 21.28", "Al 0.00 4.64 21.68", "Ru 1.49 15.19 21.75", "Al 0.00 7.56 22.13", "Ru 1.49 0.00 22.34", "Al 0.00 10.58 22.56", "Ru 1.49 2.95 22.93", "Al 0.00 13.51 23.01", "Ru 1.49 5.85 23.41", "Al 0.00 16.43 23.50", "Ru 1.49 8.80 23.77", "Al 0.00 1.26 24.13", "Ru 1.49 11.79 24.23", "Al 0.00 4.18 24.70", "Ru 1.49 14.75 24.73", "Al 0.00 7.09 25.06", "Ru 1.49 17.66 25.25", "Al 0.00 9.95 25.42", "Al 0.00 13.11 25.91", "Ru 1.49 2.49 25.96", "Al 0.00 15.95 26.45", "Ru 1.49 5.44 26.46", "Ru 1.49 8.26 26.77", "Ru 1.49 11.27 26.96", "Al 0.00 0.60 26.98", "Ru 1.49 14.34 27.80", "Al 0.00 3.91 27.82", "Ru 1.49 17.08 28.26", "Al 0.00 6.64 28.27", "Al 0.00 9.58 28.30", "Al 0.00 12.51 28.49", "Ru 1.49 2.01 28.62"]}, "notes_on_the_results": {"doubts": ["In r²SCAN the bicrystal is spin-polarised.", "In r²SCAN and RPBE the cleaved cell is spin-polarised."]}, "run_times": ["search for the boundary's low forms, on the learned potential NEP89 (in LAMMPS) and the learned potential PET-MAD, 2 runs: 554 to 1,278 s each on 16 vCPUs (AMD EPYC).", "r²SCAN relaxation of the bulk, in our DFT code (2 atoms): 21 s on 16 vCPUs (AMD EPYC).", "r²SCAN relaxation of one form of the boundary, with single points of it and of the perfect crystal, in our DFT code, 3 runs (120 to 124 atoms): 317 to 431 s each on 16 vCPUs (AMD EPYC, Intel Xeon).", "r²SCAN relaxation of one form of the boundary, with single points of it and of the perfect crystal, in our DFT code (244 atoms): 560 s on 32 vCPUs (AMD EPYC).", "r²SCAN single points of the bicrystal and the perfect crystal, in our DFT code, 3 runs (120 to 244 atoms): 999 to 3,487 s each on 32 vCPUs (AMD EPYC).", "search for the weakest cut, on the learned potential PET-MAD (120 atoms): 132 s on 16 vCPUs (AMD EPYC).", "r²SCAN relaxation and single point of the cleaved cell, in our DFT code, 2 runs (120 atoms): 4,425 to 4,578 s each on 32 vCPUs (AMD EPYC).", "PBEsol relaxation of the bulk, in our DFT code (2 atoms): 11 s on 16 vCPUs (AMD EPYC).", "PBEsol single points of the bicrystal and the perfect crystal, in our DFT code (120 atoms): 159 s on 16 vCPUs (AMD EPYC).", "PBEsol single point of the cleaved cell, in our DFT code (120 atoms): 790 s on 32 vCPUs (Intel Xeon).", "RPBE relaxation of the bulk, in our DFT code (2 atoms): 16 s on 16 vCPUs (AMD EPYC).", "RPBE single points of the bicrystal and the perfect crystal, in our DFT code (120 atoms): 249 s on 16 vCPUs (AMD EPYC).", "RPBE single point of the cleaved cell, in our DFT code (120 atoms): 1,075 s on 32 vCPUs (Intel Xeon)."]}